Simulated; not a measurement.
{"property": "ideal tensile strength", "host": "NbC", "host_structure": "rock-salt", "load": "tension along [1 1 0]", "series": ["Ideal strengths of rock-salt NbC", "The ideal strength of rock-salt crystals in tension along [1 1 0]"], "definition": "The crystal is stretched along [1 1 0], which is z, with its atoms and the other five stresses relaxed. The x axis is along [0 0 1]. The ideal strength is the first peak of the true stress against the engineering strain, along a path that keeps the cell's periodicity and the symmetry that the load leaves. It is an upper bound for a crystal with no defects, and real ones usually fail far below it.", "method": "r²SCAN, PBEsol and RPBE each relaxed the crystal and followed its own path, in VASP 6.6.1 (a patched build), in a cell of 2 atoms with 6,859 k-points and Methfessel–Paxton smearing of 0.2 eV. All values are from plane waves to 600 eV and the PAW datasets Nb_sv_GW and C_GW_new. Stresses were corrected for the basis's Pulay stress. An optimiser of ours relaxed whatever the load's symmetry leaves free, until what was left should change the stress by about 1% or 0.02 GPa, though a point, even the peak, can be some 6% high where the crystal is about to give way. The highest point was then nudged, within that symmetry, and relaxed again more tightly. A fall of under 2% or 0.12 GPa isn't counted as a peak. The peak is the highest calculated point, so its strain can be off by half a step, and its stress can be about 2% low. The runs had no spin, and at the highest stress a start from parallel moments found no lower state. r²SCAN's path was tested near its highest stress, and further back if it was unstable there. The test took the phonons by finite displacements (Phonopy), at the 16 wavevectors of a supercell of 32 atoms with 216 k-points, and long waves in every direction from the elastic constants under that stress. It misses instabilities at other wavevectors, and any that has healed by that strain. Wavevectors are in the conventional cell's reciprocal vectors. A long wave's stiffness isn't given where a phonon at Γ is imaginary. There is no spin–orbit coupling, zero-point motion or temperature.", "known_errors": "On the cases calculated so far, the main method missed its check against published measurements, most of them taken from abstracts or at second hand: the limit in tension should be at least the strength of the best whiskers, nanowires and sheets, and was 2.4 times that at the median of 31 axes. But it was over 10% below in 5, mostly fcc metals along [1 1 0], whose measurements are themselves doubtful. Over all, the order was right in 84% of the pairs whose measurements differ by over 30%. In a sample of cases, a finer k-mesh with less smearing moved most peaks by under 1%, but several metals' by up to 7%. Where a curve pauses, the mesh can also decide whether that pause counts as the first peak, and so change the value severalfold. Single points in a second code, our DFT code, on the same structures gave most peak stresses within 2%, and all over 1 GPa within 6%. A metal's first slope is less certain than its peak. ", "peak_stress_GPa": {"r2SCAN": 59.7, "PBEsol": 62.8, "RPBE": 54.6}, "agreement": "The methods span 8.2 GPa, or 14% of their mean size.", "strain_at_the_peak_percent": {"r2SCAN": 40.0, "PBEsol": 40.0, "RPBE": 37.5}, "how_the_path_ends": {"r2SCAN, PBEsol and RPBE": "The stress passes through a smooth peak."}, "earlier_instability": "In r²SCAN the path becomes unstable at about 8.5% strain and 32.9 GPa, which is 55% of its highest stress, by a soft phonon at q = (0.5, -0.5, 0). Beyond that the crystal would leave this path. It may fail there, or turn into a less symmetric form that carries more, which wasn't followed.", "peak_stress_over_modulus_under_this_load_r2SCAN": 0.122, "unstrained_crystal": {"space_group": "Fm-3m (225)", "conventional_cell_to_which_the_indices_refer": {"r2SCAN": {"a_ang": 4.482}, "PBEsol": {"a_ang": 4.451}, "RPBE": {"a_ang": 4.504}}, "modulus_under_this_load_from_the_elastic_constants_r2SCAN_GPa": 489, "the_same_from_a_parabola_through_the_path's_first_three_points_r2SCAN_GPa": 488, "structure_r2SCAN": {"cell_ang": [[2.241, -1.585, 1.585], [2.241, 1.585, 1.585], [0.0, 0.0, 3.169]], "atoms_ang": ["Nb 0.000 0.000 0.000", "C 2.241 0.000 3.169"]}}, "path_r2SCAN": {"columns": ["strain_percent", "stress_GPa", "energy_meV_per_atom", "volume_change_percent", "strain_along_x_percent", "strain_along_y_percent", "the_Nb–C_bond_that_stretches_most_ang"], "rows": ["0.0 | 0.03 | 0.0 | 0.0 | 0.0 | 0.0 | 2.241", "1.0 | 4.83 | 1.7 | 0.5 | -0.1 | -0.3 | 2.248", "2.5 | 11.8 | 10.4 | 1.3 | -0.3 | -0.8 | 2.26", "5.0 | 21.7 | 39.6 | 2.6 | -0.7 | -1.6 | 2.281", "7.5 | 30.0 | 83.9 | 3.9 | -1.1 | -2.2 | 2.302", "10.0 | 37.2 | 141.0 | 5.2 | -1.6 | -2.8 | 2.326", "12.5 | 42.7 | 207.9 | 6.6 | -1.9 | -3.4 | 2.35", "15.0 | 46.3 | 281.6 | 7.6 | -2.4 | -4.1 | 2.373", "17.5 | 48.1 | 358.7 | 8.6 | -2.9 | -4.9 | 2.396", "20.0 | 49.2 | 437.0 | 9.4 | -3.3 | -5.7 | 2.418", "22.5 | 50.4 | 516.2 | 10.2 | -3.7 | -6.5 | 2.442", "25.0 | 52.5 | 597.2 | 11.5 | -4.0 | -7.1 | 2.468", "27.5 | 54.7 | 680.8 | 12.8 | -4.3 | -7.6 | 2.496", "30.0 | 56.5 | 766.9 | 14.4 | -4.6 | -7.7 | 2.526", "32.5 | 57.8 | 854.9 | 15.8 | -4.9 | -8.1 | 2.556", "35.0 | 58.8 | 944.3 | 17.5 | -5.2 | -8.2 | 2.587", "37.5 | 59.5 | 1034.6 | 19.0 | -5.5 | -8.4 | 2.618", "40.0 | 59.7 | 1125.2 | 20.7 | -5.7 | -8.6 | 2.649", "42.5 | 59.3 | 1215.2 | 22.4 | -5.9 | -8.8 | 2.681", "45.0 | 58.5 | 1303.8 | 23.8 | -6.0 | -9.2 | 2.711"]}, "tests_of_stability_r2SCAN": {"columns": ["strain_percent", "lowest_phonon", "stiffness_of_the_softest_long_wave_GPa"], "rows": ["7.5 | 1.28 THz at q = (0.5, -0.5, 0) | 149.4", "10.0 | 1.55i THz at q = (0.5, -0.5, 0) | 120.5", "12.5 | 2.65i THz at q = (0.5, -0.5, 0) | 98.0", "20.0 | 3.14i THz at q = (0.5, 0.5, 0) | 32.8", "32.5 | 9.14i THz at q = (1, 0, 0) | –"]}, "path_PBEsol_strain_percent_and_stress_GPa": "0.0 0.01; 1.0 4.81; 2.5 11.7; 5.0 21.5; 7.5 30.1; 10.0 37.3; 12.5 42.9; 15.0 46.6; 17.5 48.5; 20.0 49.8; 22.5 51.7; 25.0 54.3; 27.5 57.1; 30.0 59.3; 32.5 60.9; 35.0 62.1; 37.5 62.8; 40.0 62.8; 42.5 62.2; 45.0 61.3", "path_RPBE_strain_percent_and_stress_GPa": "0.0 0.0; 1.0 4.44; 2.5 10.8; 5.0 19.8; 7.5 27.6; 10.0 34.1; 12.5 39.1; 15.0 42.3; 17.5 44.0; 20.0 45.2; 22.5 46.5; 25.0 48.5; 27.5 50.5; 30.0 52.2; 32.5 53.4; 35.0 54.2; 37.5 54.6; 40.0 54.5; 42.5 53.9; 45.0 53.0", "at_the_highest_stress_r2SCAN": {"space_group": "Immm (71)", "stresses_xx_yy_zz_yz_xz_xy_GPa_tension_positive": [0.0, -0.06, 59.7, 0.0, 0.0, 0.0], "bonds_in_the_cell_with_their_lengths_unstrained_and_here_ang": ["4 Nb–C: 2.24 to 2.65", "2 Nb–C: 2.24 to 2.11"], "structure": {"cell_ang": [[2.114, -1.448, 2.219], [2.114, 1.448, 2.219], [0.0, 0.0, 4.437]], "atoms_ang": ["Nb 0.000 0.000 0.000", "C 2.114 0.000 4.437"]}}, "run_times": ["r²SCAN relaxation of the crystal, in VASP (2 atoms): 243 s on 16 vCPUs (AMD EPYC).", "r²SCAN relaxations along the path, in VASP, 2 runs (2 atoms): 813 to 1,214 s each on 16 vCPUs (AMD EPYC).", "r²SCAN single point at the peak, and a trial of moments, in VASP (2 atoms): 323 s on 16 vCPUs (AMD EPYC).", "r²SCAN phonons and stiffness of the unstrained crystal, in VASP (32 atoms): 1,512 s on 32 vCPUs (AMD EPYC).", "r²SCAN phonons and stiffness of the strained crystal, in VASP, 5 runs (32 atoms): 3,011 to 4,120 s each on 32 vCPUs (AMD EPYC, Intel Xeon).", "PBEsol relaxation of the crystal, in VASP (2 atoms): 25 s on 16 vCPUs (AMD EPYC).", "PBEsol relaxations along the path, in VASP (2 atoms): 720 s on 16 vCPUs (AMD EPYC).", "RPBE relaxation of the crystal, in VASP (2 atoms): 37 s on 16 vCPUs (AMD EPYC).", "RPBE relaxations along the path, in VASP (2 atoms): 720 s on 16 vCPUs (AMD EPYC)."]}